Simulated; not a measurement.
{"series": "Wet etching by H₂O₂ with NH₃, as an oxidant, with 3 further water molecules: Ge–GeH₃, with H or OH on the centre", "what_changes": "the number of OH groups on the centre", "about": "These values are gathered from the members' own records, and the series may have further members that aren't given here. A pair of members is compared in the methods that have both. The methods disagree on it if two put it in opposite orders, each by more than any stated margin, and it's otherwise too close to tell if one is within that margin. Signs are counted likewise. A percentage is null where the mean size is within the margin. Agreement between methods doesn't show that they're right.", "quantities": [{"quantity": "the free-energy barrier at 25 °C, in kJ/mol, as the largest rise from the separate reactants, their complex or an intermediate", "methods_and_checks": ["Each cluster is a free molecule, whose name gives the bond that breaks after a dash, or as atoms 1 and 2 of its SMILES, and one step's rate isn't a film's etch rate. The functionals' values are def2-TZVPD single points by PySCF 2.15.1, in SMD water unless another continuum is named, on B3LYP-D4's structures, which a learned potential proposed, and with B3LYP-D4's vibrations. Any CCSD(T) is Psi4 1.11's DLPNO, with MP2's correction to the basis limit and ωB97M-V's solvation. The separate reactants are the cluster alone, and the etchant with its waters, each at 1 mol/L but for water, which is pure. Every method's barrier is along the path whose top is the lowest found by ωB97M-V, though it may start from a minimum beside that path, and every method's highest free energy is on that same path, which needn't be the lowest by the other methods. These calculations missed their check against measurements. ωB97M-V's barriers are 13 kJ/mol (17%) off on average for molecules in water, and order 49 of 53 clearly different pairs rightly, but its differences are about as far off as the measured ones are large. Against films' etch rates it's 27 kJ/mol (30%) off for Si, Ge and their compounds, and 44 (54%) too low for metals' oxides. It orders only 24 of 35 clear pairs of films rightly, and wrongly makes nitride faster than silica in dilute HF, and Ge slower than Si in H₂O₂.", "In our oxidations by peroxides, ωB97M-V is on average 14 kJ/mol (about 12% of the barrier) above CCSD(T) at 100 highest saddles whose O–O is over 1.7 Å, by up to 49, but on average level with it at 292 shorter ones. So a barrier with a long O–O is probably too high, and its choice between two mechanisms with unlike O–O lengths is unreliable.", "The products' complex is the lowest oxidised form that was found, which may lie further steps beyond the last saddle.", "The etchant's parts start together, and the cost of bringing them together from a dilute bath is left out."], "members": [{"member": "GeH₃–GeH₃", "note": "Oxidation in one step. Its zero leaves out the coming together of NH₃ and H₂O₂ from a dilute bath, whose free energy is +3 kJ/mol by ωB97M-V at 1 mol/L, from three waters round each.", "ωB97M-V": 147.1, "PBE0-D3(BJ)": 133.5, "r²SCAN-D4": 103.9, "LC-ωPBE-D3(BJ)": 171.8, "ωB97M-V in C-PCM": 147.0}, {"member": "GeH₂(OH)–GeH₃", "note": "Oxidation in one step. Its zero leaves out the coming together of NH₃ and H₂O₂ from a dilute bath, whose free energy is +3 kJ/mol by ωB97M-V at 1 mol/L, from three waters round each.", "ωB97M-V": 114.0, "PBE0-D3(BJ)": 99.5, "r²SCAN-D4": 66.1, "LC-ωPBE-D3(BJ)": 139.2, "ωB97M-V in C-PCM": 109.0}, {"member": "GeH(OH)₂–GeH₃", "note": "Oxidation in several steps. Its zero leaves out the coming together of NH₃ and H₂O₂ from a dilute bath, whose free energy is +3 kJ/mol by ωB97M-V at 1 mol/L, from three waters round each.", "ωB97M-V": 109.5, "PBE0-D3(BJ)": 92.0, "r²SCAN-D4": 55.4, "LC-ωPBE-D3(BJ)": 136.1, "ωB97M-V in C-PCM": 100.6}, {"member": "Ge(OH)₃–GeH₃", "note": "Oxidation in several steps. Its zero leaves out the coming together of NH₃ and H₂O₂ from a dilute bath, whose free energy is +3 kJ/mol by ωB97M-V at 1 mol/L, from three waters round each.", "ωB97M-V": 105.0, "PBE0-D3(BJ)": 87.4, "r²SCAN-D4": 47.2, "LC-ωPBE-D3(BJ)": 131.3, "ωB97M-V in C-PCM": 100.9}], "agreement": {"margin": 4.0, "all methods": {"on_each_member's_sign": {"agree": 4, "disagree": 0}, "on_each_pair's_order": {"agree": 4, "disagree": 0, "too_close_to_tell": 2}}, "PBE0-D3(BJ) against ωB97M-V": {"on_each_member's_sign": {"agree": 4, "disagree": 0}, "on_each_pair's_order": {"agree": 6, "disagree": 0}, "mean_difference": -15.8, "mean_absolute_difference_as_percent_of_the_mean_size": 13.3, "mean_absolute_difference_in_changes_between_members_as_percent_of_their_mean_size": 11.5}, "r²SCAN-D4 against ωB97M-V": {"on_each_member's_sign": {"agree": 4, "disagree": 0}, "on_each_pair's_order": {"agree": 6, "disagree": 0}, "mean_difference": -50.8, "mean_absolute_difference_as_percent_of_the_mean_size": 42.7, "mean_absolute_difference_in_changes_between_members_as_percent_of_their_mean_size": 38.2}, "LC-ωPBE-D3(BJ) against ωB97M-V": {"on_each_member's_sign": {"agree": 4, "disagree": 0}, "on_each_pair's_order": {"agree": 5, "disagree": 0, "too_close_to_tell": 1}, "mean_difference": 25.7, "mean_absolute_difference_as_percent_of_the_mean_size": 21.6, "mean_absolute_difference_in_changes_between_members_as_percent_of_their_mean_size": 5.2}, "ωB97M-V in C-PCM against ωB97M-V": {"on_each_member's_sign": {"agree": 4, "disagree": 0}, "on_each_pair's_order": {"agree": 5, "disagree": 0, "too_close_to_tell": 1}, "mean_difference": -4.52, "mean_absolute_difference_as_percent_of_the_mean_size": 3.8, "mean_absolute_difference_in_changes_between_members_as_percent_of_their_mean_size": 20.9}}}, {"quantity": "the path's highest free energy above the separate reactants at 25 °C, in kJ/mol", "methods_and_checks": ["Each cluster is a free molecule, whose name gives the bond that breaks after a dash, or as atoms 1 and 2 of its SMILES, and one step's rate isn't a film's etch rate. The functionals' values are def2-TZVPD single points by PySCF 2.15.1, in SMD water unless another continuum is named, on B3LYP-D4's structures, which a learned potential proposed, and with B3LYP-D4's vibrations. Any CCSD(T) is Psi4 1.11's DLPNO, with MP2's correction to the basis limit and ωB97M-V's solvation. The separate reactants are the cluster alone, and the etchant with its waters, each at 1 mol/L but for water, which is pure. Every method's barrier is along the path whose top is the lowest found by ωB97M-V, though it may start from a minimum beside that path, and every method's highest free energy is on that same path, which needn't be the lowest by the other methods. These calculations missed their check against measurements. ωB97M-V's barriers are 13 kJ/mol (17%) off on average for molecules in water, and order 49 of 53 clearly different pairs rightly, but its differences are about as far off as the measured ones are large. Against films' etch rates it's 27 kJ/mol (30%) off for Si, Ge and their compounds, and 44 (54%) too low for metals' oxides. It orders only 24 of 35 clear pairs of films rightly, and wrongly makes nitride faster than silica in dilute HF, and Ge slower than Si in H₂O₂.", "In our oxidations by peroxides, ωB97M-V is on average 14 kJ/mol (about 12% of the barrier) above CCSD(T) at 100 highest saddles whose O–O is over 1.7 Å, by up to 49, but on average level with it at 292 shorter ones. So a barrier with a long O–O is probably too high, and its choice between two mechanisms with unlike O–O lengths is unreliable.", "The products' complex is the lowest oxidised form that was found, which may lie further steps beyond the last saddle.", "The etchant's parts start together, and the cost of bringing them together from a dilute bath is left out."], "members": [{"member": "GeH₃–GeH₃", "ωB97M-V": 147.1, "PBE0-D3(BJ)": 133.5, "r²SCAN-D4": 103.9, "LC-ωPBE-D3(BJ)": 171.8, "ωB97M-V in C-PCM": 147.0}, {"member": "GeH₂(OH)–GeH₃", "ωB97M-V": 114.0, "PBE0-D3(BJ)": 99.5, "r²SCAN-D4": 66.1, "LC-ωPBE-D3(BJ)": 139.2, "ωB97M-V in C-PCM": 109.0}, {"member": "GeH(OH)₂–GeH₃", "ωB97M-V": 109.5, "PBE0-D3(BJ)": 92.0, "r²SCAN-D4": 55.4, "LC-ωPBE-D3(BJ)": 136.1, "ωB97M-V in C-PCM": 100.6}, {"member": "Ge(OH)₃–GeH₃", "ωB97M-V": 105.0, "PBE0-D3(BJ)": 87.4, "r²SCAN-D4": 47.2, "LC-ωPBE-D3(BJ)": 131.3, "ωB97M-V in C-PCM": 100.9}], "agreement": {"margin": 4.0, "all methods": {"on_each_member's_sign": {"agree": 4, "disagree": 0}, "on_each_pair's_order": {"agree": 4, "disagree": 0, "too_close_to_tell": 2}}, "PBE0-D3(BJ) against ωB97M-V": {"on_each_member's_sign": {"agree": 4, "disagree": 0}, "on_each_pair's_order": {"agree": 6, "disagree": 0}, "mean_difference": -15.8, "mean_absolute_difference_as_percent_of_the_mean_size": 13.3, "mean_absolute_difference_in_changes_between_members_as_percent_of_their_mean_size": 11.5}, "r²SCAN-D4 against ωB97M-V": {"on_each_member's_sign": {"agree": 4, "disagree": 0}, "on_each_pair's_order": {"agree": 6, "disagree": 0}, "mean_difference": -50.8, "mean_absolute_difference_as_percent_of_the_mean_size": 42.7, "mean_absolute_difference_in_changes_between_members_as_percent_of_their_mean_size": 38.2}, "LC-ωPBE-D3(BJ) against ωB97M-V": {"on_each_member's_sign": {"agree": 4, "disagree": 0}, "on_each_pair's_order": {"agree": 5, "disagree": 0, "too_close_to_tell": 1}, "mean_difference": 25.7, "mean_absolute_difference_as_percent_of_the_mean_size": 21.6, "mean_absolute_difference_in_changes_between_members_as_percent_of_their_mean_size": 5.2}, "ωB97M-V in C-PCM against ωB97M-V": {"on_each_member's_sign": {"agree": 4, "disagree": 0}, "on_each_pair's_order": {"agree": 5, "disagree": 0, "too_close_to_tell": 1}, "mean_difference": -4.52, "mean_absolute_difference_as_percent_of_the_mean_size": 3.8, "mean_absolute_difference_in_changes_between_members_as_percent_of_their_mean_size": 20.9}}}]}